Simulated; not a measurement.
{"series": "Wet etching by HO₂⁻, as an oxidant, with 3 further water molecules: M(OH)–H with two M′H₃ groups", "what_changes": "the elements M and M′", "about": "These values are gathered from the members' own records, and the series may have further members that aren't given here. A pair of members is compared in the methods that have both. The methods disagree on it if two put it in opposite orders, each by more than any stated margin, and it's otherwise too close to tell if one is within that margin. Signs are counted likewise. A percentage is null where the mean size is within the margin. Agreement between methods doesn't show that they're right.", "quantities": [{"quantity": "the free-energy barrier at 25 °C, in kJ/mol, as the largest rise from the separate reactants, their complex or an intermediate", "methods_and_checks": ["Each cluster is a free molecule, whose name gives the bond that breaks after a dash, or as atoms 1 and 2 of its SMILES, and one step's rate isn't a film's etch rate. The functionals' values are def2-TZVPD single points by PySCF 2.15.1, in SMD water unless another continuum is named, on B3LYP-D4's structures, which a learned potential proposed, and with B3LYP-D4's vibrations. Any CCSD(T) is Psi4 1.11's DLPNO, with MP2's correction to the basis limit and ωB97M-V's solvation. The separate reactants are the cluster alone, and the etchant with its waters, each at 1 mol/L but for water, which is pure. Every method's barrier is along the path whose top is the lowest found by ωB97M-V, though it may start from a minimum beside that path, and every method's highest free energy is on that same path, which needn't be the lowest by the other methods. These calculations missed their check against measurements. ωB97M-V's barriers are 13 kJ/mol (17%) off on average for molecules in water, and order 49 of 53 clearly different pairs rightly, but its differences are about as far off as the measured ones are large. Against films' etch rates it's 27 kJ/mol (30%) off for Si, Ge and their compounds, and 44 (54%) too low for metals' oxides. It orders only 24 of 35 clear pairs of films rightly, and wrongly makes nitride faster than silica in dilute HF, and Ge slower than Si in H₂O₂.", "In our oxidations by peroxides, ωB97M-V is on average 14 kJ/mol (about 12% of the barrier) above CCSD(T) at 100 highest saddles whose O–O is over 1.7 Å, by up to 49, but on average level with it at 292 shorter ones. So a barrier with a long O–O is probably too high, and its choice between two mechanisms with unlike O–O lengths is unreliable.", "The products' complex is the lowest oxidised form that was found, which may lie further steps beyond the last saddle."], "members": [{"member": "Si(SiH₃)₂(OH)–H", "note": "Oxidation in several steps.", "ωB97M-V": 62.5, "PBE0-D3(BJ)": 53.1, "r²SCAN-D4": 31.7, "LC-ωPBE-D3(BJ)": 87.2, "CCSD(T)": 52.2, "ωB97M-V in C-PCM": 58.6}, {"member": "Si(GeH₃)₂(OH)–H", "note": "Oxidation in several steps.", "ωB97M-V": 70.0, "PBE0-D3(BJ)": 56.5, "r²SCAN-D4": 37.6, "LC-ωPBE-D3(BJ)": 95.7, "ωB97M-V in C-PCM": 70.0}, {"member": "Ge(SiH₃)₂(OH)–H", "note": "Oxidation in one step.", "ωB97M-V": 126.2, "PBE0-D3(BJ)": 109.7, "r²SCAN-D4": 74.3, "LC-ωPBE-D3(BJ)": 154.1, "ωB97M-V in C-PCM": 115.7}, {"member": "Ge(GeH₃)₂(OH)–H", "note": "Oxidation in one step. Its record lists a doubt.", "ωB97M-V": 129.7, "PBE0-D3(BJ)": 113.4, "r²SCAN-D4": 82.2, "LC-ωPBE-D3(BJ)": 156.6, "ωB97M-V in C-PCM": 121.9}], "agreement": {"margin": 4.0, "all methods": {"on_each_member's_sign": {"agree": 4, "disagree": 0}, "on_each_pair's_order": {"agree": 4, "disagree": 0, "too_close_to_tell": 2}}, "PBE0-D3(BJ) against ωB97M-V": {"on_each_member's_sign": {"agree": 4, "disagree": 0}, "on_each_pair's_order": {"agree": 4, "disagree": 0, "too_close_to_tell": 2}, "mean_difference": -13.9, "mean_absolute_difference_as_percent_of_the_mean_size": 14.3, "mean_absolute_difference_in_changes_between_members_as_percent_of_their_mean_size": 9.3}, "r²SCAN-D4 against ωB97M-V": {"on_each_member's_sign": {"agree": 4, "disagree": 0}, "on_each_pair's_order": {"agree": 5, "disagree": 0, "too_close_to_tell": 1}, "mean_difference": -40.6, "mean_absolute_difference_as_percent_of_the_mean_size": 41.9, "mean_absolute_difference_in_changes_between_members_as_percent_of_their_mean_size": 30.4}, "LC-ωPBE-D3(BJ) against ωB97M-V": {"on_each_member's_sign": {"agree": 4, "disagree": 0}, "on_each_pair's_order": {"agree": 5, "disagree": 0, "too_close_to_tell": 1}, "mean_difference": 26.3, "mean_absolute_difference_as_percent_of_the_mean_size": 27.1, "mean_absolute_difference_in_changes_between_members_as_percent_of_their_mean_size": 4.2}, "ωB97M-V in C-PCM against ωB97M-V": {"on_each_member's_sign": {"agree": 4, "disagree": 0}, "on_each_pair's_order": {"agree": 5, "disagree": 0, "too_close_to_tell": 1}, "mean_difference": -5.55, "mean_absolute_difference_as_percent_of_the_mean_size": 5.7, "mean_absolute_difference_in_changes_between_members_as_percent_of_their_mean_size": 13.7}}}, {"quantity": "the path's highest free energy above the separate reactants at 25 °C, in kJ/mol", "methods_and_checks": ["Each cluster is a free molecule, whose name gives the bond that breaks after a dash, or as atoms 1 and 2 of its SMILES, and one step's rate isn't a film's etch rate. The functionals' values are def2-TZVPD single points by PySCF 2.15.1, in SMD water unless another continuum is named, on B3LYP-D4's structures, which a learned potential proposed, and with B3LYP-D4's vibrations. Any CCSD(T) is Psi4 1.11's DLPNO, with MP2's correction to the basis limit and ωB97M-V's solvation. The separate reactants are the cluster alone, and the etchant with its waters, each at 1 mol/L but for water, which is pure. Every method's barrier is along the path whose top is the lowest found by ωB97M-V, though it may start from a minimum beside that path, and every method's highest free energy is on that same path, which needn't be the lowest by the other methods. These calculations missed their check against measurements. ωB97M-V's barriers are 13 kJ/mol (17%) off on average for molecules in water, and order 49 of 53 clearly different pairs rightly, but its differences are about as far off as the measured ones are large. Against films' etch rates it's 27 kJ/mol (30%) off for Si, Ge and their compounds, and 44 (54%) too low for metals' oxides. It orders only 24 of 35 clear pairs of films rightly, and wrongly makes nitride faster than silica in dilute HF, and Ge slower than Si in H₂O₂.", "In our oxidations by peroxides, ωB97M-V is on average 14 kJ/mol (about 12% of the barrier) above CCSD(T) at 100 highest saddles whose O–O is over 1.7 Å, by up to 49, but on average level with it at 292 shorter ones. So a barrier with a long O–O is probably too high, and its choice between two mechanisms with unlike O–O lengths is unreliable.", "The products' complex is the lowest oxidised form that was found, which may lie further steps beyond the last saddle."], "members": [{"member": "Si(SiH₃)₂(OH)–H", "ωB97M-V": 62.5, "PBE0-D3(BJ)": 48.8, "r²SCAN-D4": 25.3, "LC-ωPBE-D3(BJ)": 87.2, "CCSD(T)": 52.0, "ωB97M-V in C-PCM": 53.5}, {"member": "Si(GeH₃)₂(OH)–H", "ωB97M-V": 69.0, "PBE0-D3(BJ)": 51.2, "r²SCAN-D4": 30.2, "LC-ωPBE-D3(BJ)": 95.7, "ωB97M-V in C-PCM": 61.3}, {"member": "Ge(SiH₃)₂(OH)–H", "ωB97M-V": 126.2, "PBE0-D3(BJ)": 109.7, "r²SCAN-D4": 74.3, "LC-ωPBE-D3(BJ)": 154.1, "ωB97M-V in C-PCM": 115.7}, {"member": "Ge(GeH₃)₂(OH)–H", "ωB97M-V": 129.7, "PBE0-D3(BJ)": 113.4, "r²SCAN-D4": 82.2, "LC-ωPBE-D3(BJ)": 156.6, "ωB97M-V in C-PCM": 121.9}], "agreement": {"margin": 4.0, "all methods": {"on_each_member's_sign": {"agree": 4, "disagree": 0}, "on_each_pair's_order": {"agree": 4, "disagree": 0, "too_close_to_tell": 2}}, "PBE0-D3(BJ) against ωB97M-V": {"on_each_member's_sign": {"agree": 4, "disagree": 0}, "on_each_pair's_order": {"agree": 4, "disagree": 0, "too_close_to_tell": 2}, "mean_difference": -16.1, "mean_absolute_difference_as_percent_of_the_mean_size": 16.6, "mean_absolute_difference_in_changes_between_members_as_percent_of_their_mean_size": 4.8}, "r²SCAN-D4 against ωB97M-V": {"on_each_member's_sign": {"agree": 4, "disagree": 0}, "on_each_pair's_order": {"agree": 5, "disagree": 0, "too_close_to_tell": 1}, "mean_difference": -43.8, "mean_absolute_difference_as_percent_of_the_mean_size": 45.3, "mean_absolute_difference_in_changes_between_members_as_percent_of_their_mean_size": 20.4}, "LC-ωPBE-D3(BJ) against ωB97M-V": {"on_each_member's_sign": {"agree": 4, "disagree": 0}, "on_each_pair's_order": {"agree": 5, "disagree": 0, "too_close_to_tell": 1}, "mean_difference": 26.6, "mean_absolute_difference_as_percent_of_the_mean_size": 27.4, "mean_absolute_difference_in_changes_between_members_as_percent_of_their_mean_size": 3.8}, "ωB97M-V in C-PCM against ωB97M-V": {"on_each_member's_sign": {"agree": 4, "disagree": 0}, "on_each_pair's_order": {"agree": 5, "disagree": 0, "too_close_to_tell": 1}, "mean_difference": -8.75, "mean_absolute_difference_as_percent_of_the_mean_size": 9.0, "mean_absolute_difference_in_changes_between_members_as_percent_of_their_mean_size": 3.7}}}]}